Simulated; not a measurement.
{"formula": "Hf3Pd12Au", "space_group": "P4/mmm", "property": "orbital make-up of the electronic states", "method": {"name": "r²SCAN, with Löwdin's projections of the states", "program": "our DFT code", "known_error": "In our tests on 61 crystals, our DFT code and VASP agreed within 0.05 eV on a centre and 1 point on a share nine times in ten, but another choice of orbitals often changes a share by 10 to 60% of itself, and typically moves a centre by 0.1 eV, or by 0.3 for an early metal's d and 0.7 for a metal's p."}, "notes": ["Our DFT code projects the states on free atoms' orbitals, made orthogonal by Löwdin's method, and our own script averages over energy, so counts and shares are approximate.", "A shell's centre is the mean energy of the middle 80% of its filled states, over all its element's atoms, and its marks are the means around their 10% and 90% points. Its count includes its share of the bonds, so a formally empty shell has one too.", "Energies are from the Fermi level, and states are counted down to −12 eV, or −17 for Hf 5d. A shell may have gaps between its marks, so its centre is a mean and needn't be a level. Weight in a distant band can pull a mark far out, and the centre too.", "Densities of states are of both spins, and are converged to about 5%, except beside narrow peaks and in dips. Those at the Fermi level are averaged over about 0.1 eV, so beside a steep edge they take in its tail.", "The rest of the states lies in shells that aren't named, such as most elements' outer s, or in no orbital, as between the atoms. Most metals' empty p shells aren't projected on, so their neighbours' counts and shares take in part of that weight.", "These states are calculated without spin–orbit coupling, which would split Au 5d and Hf 5d."], "structure": {"cell": {"a": 3.973, "c": 15.973}, "sites": [["Hf", "1a", 0, 0, 0], ["Hf", "2g", 0, 0, 0.2535], ["Pd", "1c", 0.5, 0.5, 0], ["Pd", "1d", 0.5, 0.5, 0.5], ["Pd", "2h", 0.5, 0.5, 0.2473], ["Pd", "4i", 0, 0.5, 0.1237], ["Pd", "4i", 0, 0.5, 0.3707], ["Au", "1b", 0, 0, 0.5]], "relaxed_in": "r²SCAN", "starting_structure": "a guess, made by putting other elements into another crystal's structure, and relaxing or resizing it with learned potentials"}, "values": {"filled_shells": {"Hf 5d": {"electrons_per_atom": 2.7, "centre_eV": -3.27, "lower_mark_eV": -5.3, "upper_mark_eV": -0.8}, "Pd 4d": {"electrons_per_atom": 9.3, "centre_eV": -2.98, "lower_mark_eV": -5.0, "upper_mark_eV": -1.0}, "Au 5d": {"electrons_per_atom": 9.7, "centre_eV": -3.86, "lower_mark_eV": -5.2, "upper_mark_eV": -1.3}}, "states_at_the_fermi_level_per_eV_per_atom": 0.24, "mean_states_per_eV_per_atom_in_ranges_from_the_fermi_level": {"−1.5 to 0 eV": 1.01, "−0.3 to 0 eV": 0.49, "0 to 0.3 eV": 0.19, "0 to 1.5 eV": 0.19}, "shares_at_the_fermi_level_percent": {"Pd 4d": 52, "Hf 5d": 15, "Au 5d": 6, "the rest": 27}, "states_at_the_fermi_level_per_eV_per_atom_of_its_element": {"Hf 5d": 0.2, "Pd 4d": 0.17, "Au 5d": 0.22}}, "ground_state": {"method": "r²SCAN", "program": "our DFT code", "energy_above_hull_meV_per_atom": 0, "magnetic_order": "none"}, "notes_on_the_results": {"notes": ["Within 1.5 eV of the Fermi level the density of states, per eV and atom and averaged over about 0.1 eV, is highest (1.48) at the lower end of that range. Within 1.5 eV of the Fermi level it is lowest (0.079) at +1.00 eV."]}, "run_times": {"this_property": ["Our DFT code, r²SCAN single point with density of states (16 atoms, 243 k-points, 1,445-point k-mesh for the density of states): 87 s on 16 vCPUs (Intel Xeon)."]}}